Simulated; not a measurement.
{"film": "amorphous In–Sn oxide (In:Sn = 5:1)", "defect": "an oxygen vacancy", "series": "Oxygen vacancies in amorphous In–Sn oxide (In:Sn = 5:1), from site to site", "method": "Plane-wave PAW DFT in our DFT code, at the one k-point (¼, ¼, ¼) and at the film's own fixed lattice. r²SCAN found the structures, with the middle of a smooth cutoff at 330 eV in the searches and then at 540 eV. HSE06, DD-PBE0 and HISS are single points at those structures, at 510 eV. DD-PBE0 has 1/ε∞ = 0.242 of exact exchange, by the film's calculated ε∞, and HISS is a double range-separated hybrid. An even number of electrons was relaxed without spin, and then tested for a lower magnetic state in r²SCAN, but in the hybrids only at saddles with a narrow gap. \"HSE06, relaxed\" is no single point, but has each structure converged again in HSE06. At each charge DFT relaxed starting structures about the site, and for a full shell that stayed there a learned potential proposed more. The lowest form at the site was taken, which needn't be the lowest in the cell. Where hops were searched, it then settled, step by step, into any lower minimum that it reaches with its electrons kept, either over less than 0.2 eV or, if that minimum is no hop away, by a way no higher than its lowest hop. Values are for the settled form unless they say otherwise. A vacancy lies at that O site of the perfect film which is left over when all O are matched to those by the least movement, so it can move while trapped electrons stay on some of the same metals. An ionised one often settles at another site, and its main level then includes that move. Annealing, which wasn't done, would let an ionised one find lower sites and the glass close up further about it, and so raise its levels. Where no other start held two electrons, some moved metals or an O by 1 to 3 Å to make room for them, and how fast such a form arises is unknown. A hop moves an O or H by over 1.5 Å to another site, or changes what an H is bonded to. It keeps any trapped electrons at every minimum and saddle on its way, and in r²SCAN has a barrier back of at least 0.15 eV. Its barrier is r²SCAN's highest saddle over the start, with no zero-point energy or correction for images. Where it has several, those within 0.1 eV of that one were tested too, and some lower ones, as where its prefactor is large. Its rate adds the waiting time over any of them that lengthens the wait by a quarter or more in some method. An untested one may still be the slowest. A rate is along that one way, and counts no time in any minimum but the start. A hop's end may fall further. A single hop may be undone, so these aren't the activation energies of diffusion. Climbing-image nudged elastic bands (NEBs) ran towards the likeliest neighbouring minima. A saddle was sought at each hump, and any that converged was relaxed down both sides, until saddles, or NEBs with no hump, joined the two ends, or a few rounds had run. The lowest hops found are given, with each sort of end in turn. Rates are from harmonic transition-state theory with quantum modes and no thermal expansion, times Skodje and Truhlar's tunnelling factor for a parabolic barrier. A prefactor is one saddle's rate divided by exp(−barrier/kT), so it includes the zero-point energy, which the barrier leaves out. Every method's rate has r²SCAN's prefactor, in which any other mode within 15 cm⁻¹ of zero counts as 15. The modes are the whole cell's, at the lower cutoff. Structures and charges are r²SCAN's. A metal counts as bonded to O and to H within 2.65 and 2.45 Å for In and 2.6 and 2.35 Å for Sn. A bond to O is broken or made if it passes that by 0.15 Å on both sides. Coordinates are in Å from the O, the vacant site, the H or the middle of two H.", "film's_making": "The film is modelled by 6 cubic and periodic cells of 155 atoms, with no surface and no hydrogen of their own. They're fully oxidised (In at +3, Sn at +4), so no cation dopes them, and they have no carriers. A learned potential cooled each from a melt, at 30 K/ps from 1,900 to 700 K, at no pressure. Its cations began mixed at random, and cells so small can't show whether they would separate. 3 more of this film's cells were dropped for beginning to crystallise. r²SCAN relaxed the cells to zero pressure, though a cube keeps a shear stress, mostly of 1 to 2 GPa, and aged them: it put a vacancy (neutral, and +2) or a proton at each O, or a hydride beside each metal atom, relaxed, undid that and relaxed again, and kept forms that were over 0.04 eV lower with no O–O or metal–metal bond. A wider search can still find lower ones. A sputtered or ALD film isn't made so, and its structure may differ.", "known_errors": "A random sample of defects was repeated, across some tens of amorphous oxides of In or Sn with various other cations. At the same structures, 55 r²SCAN barriers differed in VASP by 0.04 eV (root mean square; 5% of their mean). Against the RPA at the same structures, 227 barriers differed by 14% of their mean in r²SCAN, 8% in HSE06, 7% in DD-PBE0 and 18% in HISS (root mean squares). On average r²SCAN's were 7% lower, and HISS's 7% higher. The following tests are of the same methods in amorphous In–Ga–Zn oxides, and not in this film. At 34 sites r²SCAN's search was repeated with twice the effort and another seed. Of their 50 lowest barriers, 37 stayed within 0.05 eV. The rest moved by a median of 24%, and three several-fold, mostly as the defect began in another form. At the full cutoff and with opposite finite differences, 12 hops' r²SCAN prefactors moved by 0.08 of a decade (root mean square; 20%), but the harmonic approximation itself wasn't tested. Converged again in cells eight times as large, in r²SCAN at the lower cutoff, 61 barriers moved by 0.10 eV (root mean square; 12% of their mean), and most where the defect rearranges the film widely. Nine more had saddles whose filled level lay over r²SCAN's conduction edge or within 0.3 eV of it, and at least four of those ionised. Even with their electrons kept at the defect, the nine fell by 25% on average (17% in HSE06 at those structures), and two by over 75%. ", "lab_check": "Nothing that this method gives for defects in this film has been checked against measurements. Against six measured amorphous oxides with Sn or Mg, HSE06's gaps were on average 31% too narrow, and HISS's and DD-PBE0's 12 and 15% off (root mean squares). What follows is of the same method in oxides of In, Ga and Zn alone. We found no measured barrier or rate that is known to be this defect's, so these values are unchecked. Models of films' anneals and transistors' drift that were built on like calculations have missed their tests against measurements.", "cell": {"atoms": "In50 Sn10 O95", "side_Å": 12.69, "film's_density_g/cm³": 6.92}, "site": "cell 6, site 113 (In4), an O that was chosen at random, apart from its cell's others", "charges": [{"charge": "+2", "start": {"vacant_O_site_in_the_perfect_film": {"its_metals_(and_how_many_O_each_has)": "In at 2.11 Å (5 O), In at 2.21 Å (6 O), In at 2.22 Å (6 O), In at 2.37 Å (6 O)", "Bader_charge_e": -1.3, "electron's_potential_energy_over_the_mean_at_O_eV": -0.04}}, "search": "13 relaxations at neighbouring places, 26 NEBs and 33 saddles", "hops": [{"hop": "the vacancy moves", "saddles_on_the_way": 2, "at_the_highest": "a rearrangement on the way", "film's_change": {"furthest_move": "O by 2.86 Å", "move_over_0.5_Å": "10 O and 1 In", "bonds_broken": "9 In–O and 1 Sn–O", "bonds_made": "10 In–O"}, "saddle": {"its_unstable_mode_moves_most": "O", "moving_O's_metals": "In at 1.95 Å (5 O), In at 2.01 Å (6 O)", "atoms_within_3.5_Å_of_the_moving_O_xyz": "O 0.00 0.00 0.00; In -1.62 1.09 0.04; In 0.43 -1.63 -1.10; O 2.33 -1.09 0.46; O 1.70 1.99 0.60; O -0.68 2.11 1.78; O 0.05 -0.58 -2.96; In -0.44 0.48 3.01; In -0.08 1.45 -2.79; O -3.15 -0.32 0.31; O -2.06 1.14 -2.17; O 0.41 -3.18 0.33; Sn 2.80 0.59 1.57; O -1.56 -2.35 -1.73; O -1.05 -1.57 2.93", "imaginary_wavenumber_cm⁻¹": 154}, "end": {"metals_about_the_emptied_site": "In2Sn"}, "end_over_the_start_eV": {"r²SCAN": -1.48, "HSE06": -1.34, "DD-PBE0": -1.36, "HISS": -1.22, "HSE06, relaxed": -1.37}, "barrier_eV": {"r²SCAN": 0.75, "HSE06": 0.73, "DD-PBE0": 0.73, "HISS": 0.73, "HSE06, relaxed": 0.72}, "barrier's_range_across_methods": {"eV": 0.03, "percent_of_their_mean": 4}, "zero-point_change_eV": 0.01, "rates": {"100 °C": {"prefactor_THz": 3.3, "log10_of_the_rate_per_second": {"r²SCAN": 2.4, "HSE06": 2.7, "DD-PBE0": 2.7, "HISS": 2.6, "HSE06, relaxed": 2.8}, "range_in_decades": 0.4}, "250 °C": {"prefactor_THz": 3.6, "log10_of_the_rate_per_second": {"r²SCAN": 5.3, "HSE06": 5.6, "DD-PBE0": 5.6, "HISS": 5.5, "HSE06, relaxed": 5.6}, "range_in_decades": 0.3}, "400 °C": {"prefactor_THz": 3.8, "log10_of_the_rate_per_second": {"r²SCAN": 7.0, "HSE06": 7.1, "DD-PBE0": 7.1, "HISS": 7.1, "HSE06, relaxed": 7.2}, "range_in_decades": 0.2}}}, {"hop": "the vacancy moves", "saddles_on_the_way": 1, "film's_change": {"furthest_move": "O by 2.69 Å", "move_over_0.5_Å": "6 O and 2 In", "bonds_broken": "5 In–O", "bonds_made": "4 In–O"}, "saddle": {"its_unstable_mode_moves_most": "O", "moving_O's_metals": "In at 2.00 Å (5 O), In at 2.03 Å (5 O), In at 2.36 Å (7 O)", "atoms_within_3.5_Å_of_the_moving_O_xyz": "O 0.00 0.00 0.00; In -1.74 -0.53 0.83; In -0.39 -0.13 -1.99; In 2.27 0.63 -0.16; O 1.70 0.46 1.80; O 1.19 1.32 -1.97; O -0.95 0.30 2.65; O -2.46 -0.56 -1.35; In 0.38 1.96 2.17; O -0.22 -2.22 -1.96; O 1.56 2.80 0.54; In 0.16 -3.42 -0.26; O 1.67 -2.71 1.37", "imaginary_wavenumber_cm⁻¹": 113}, "end": {"metals_about_the_emptied_site": "In3"}, "end_over_the_start_eV": {"r²SCAN": -0.82, "HSE06": -0.69, "DD-PBE0": -0.7, "HISS": -0.58, "HSE06, relaxed": -0.72}, "barrier_eV": {"r²SCAN": 0.9, "HSE06": 0.92, "DD-PBE0": 0.92, "HISS": 0.97, "HSE06, relaxed": 0.92}, "barrier's_range_across_methods": {"eV": 0.07, "percent_of_their_mean": 8}, "zero-point_change_eV": -0.01, "rates": {"100 °C": {"prefactor_THz": 9.3, "log10_of_the_rate_per_second": {"r²SCAN": 0.8, "HSE06": 0.6, "DD-PBE0": 0.5, "HISS": -0.1, "HSE06, relaxed": 0.6}, "range_in_decades": 1.0}, "250 °C": {"prefactor_THz": 9.7, "log10_of_the_rate_per_second": {"r²SCAN": 4.3, "HSE06": 4.1, "DD-PBE0": 4.1, "HISS": 3.7, "HSE06, relaxed": 4.1}, "range_in_decades": 0.7}, "400 °C": {"prefactor_THz": 9.9, "log10_of_the_rate_per_second": {"r²SCAN": 6.3, "HSE06": 6.1, "DD-PBE0": 6.1, "HISS": 5.7, "HSE06, relaxed": 6.1}, "range_in_decades": 0.5}}}, {"hop": "the vacancy moves", "saddles_on_the_way": 3, "film's_change": {"furthest_move": "O by 2.92 Å", "move_over_0.5_Å": "7 O and 1 In", "bonds_broken": "9 In–O", "bonds_made": "6 In–O"}, "saddle": {"its_unstable_mode_moves_most": "O", "moving_O's_metals": "In at 2.01 Å (5 O), In at 2.13 Å (5 O), In at 2.15 Å (6 O)", "atoms_within_3.5_Å_of_the_moving_O_xyz": "O 0.00 0.00 0.00; In 1.35 1.31 -0.70; In -0.96 -1.39 -1.29; In 0.00 0.58 2.07; O 0.03 -2.73 0.08; O 0.83 2.52 1.01; O -1.73 -0.85 2.23; O 0.07 1.83 -2.38; O -2.67 -1.40 -0.13; In 1.71 -2.18 1.34; In -1.89 2.06 -1.58; O 0.86 -1.12 2.92; O 2.09 0.21 -2.56; In -3.08 0.54 1.44; O -1.69 1.96 2.34; O -0.44 -1.20 -3.25", "imaginary_wavenumber_cm⁻¹": 116}, "end": {"metals_about_the_emptied_site": "In4"}, "end_over_the_start_eV": {"r²SCAN": 0.65, "HSE06": 0.79, "DD-PBE0": 0.78, "HISS": 0.96, "HSE06, relaxed": 0.73}, "barrier_eV": {"r²SCAN": 0.97, "HSE06": 1.12, "DD-PBE0": 1.11, "HISS": 1.34, "HSE06, relaxed": 1.11}, "barrier's_range_across_methods": {"eV": 0.37, "percent_of_their_mean": 33}, "zero-point_change_eV": -0.04, "rates": {"100 °C": {"prefactor_THz": 84.0, "log10_of_the_rate_per_second": {"r²SCAN": 0.9, "HSE06": -1.2, "DD-PBE0": -1.1, "HISS": -4.2, "HSE06, relaxed": -1.1}, "range_in_decades": 5.0}, "250 °C": {"prefactor_THz": 73.0, "log10_of_the_rate_per_second": {"r²SCAN": 4.6, "HSE06": 3.1, "DD-PBE0": 3.2, "HISS": 1.0, "HSE06, relaxed": 3.2}, "range_in_decades": 3.6}, "400 °C": {"prefactor_THz": 69.0, "log10_of_the_rate_per_second": {"r²SCAN": 6.6, "HSE06": 5.4, "DD-PBE0": 5.5, "HISS": 3.8, "HSE06, relaxed": 5.5}, "range_in_decades": 2.8}}}]}, {"charge": "0", "start": {"vacant_O_site_in_the_perfect_film": {"its_metals_(and_how_many_O_each_has)": "In at 2.11 Å (5 O), In at 2.21 Å (6 O), In at 2.22 Å (6 O), In at 2.37 Å (6 O)", "Bader_charge_e": -1.3, "electron's_potential_energy_over_the_mean_at_O_eV": -0.04}, "trapped_electrons": {"of_the_highest_filled_level": "In with 4 O has 16% (and gains 0.53 e), In with 5 O has 12% (and gains 0.37 e)", "closest_of_those_metals": "In–In at 2.78 Å, against 3.05 in the perfect film"}}, "search": "14 relaxations at neighbouring places, 11 NEBs and 16 saddles", "ionising": "It can give electrons to the conduction band. In r²SCAN the lowest such way found has its top 0.07 eV over the start. That is only an upper bound, and has no rate, since the band lies well over its true edge at this k-point.", "hops": "None with a converged saddle and its electrons trapped all the way was found within about 3.5 eV, which doesn't show that there is none.", "notes": ["The search went on past any minimum in which its electrons stayed on the same two metals, or in the same lone pair of a Sn, Sb or Ge, and counted that as its own site."]}], "note_on_the_runs": "A run of rough relaxations has up to four, with the time of all and the steps of the longest.", "run_times": ["rough r²SCAN relaxations of a search, in our DFT code, 8 runs (154 atoms): 87 to 1,073 s each on 4 vCPUs (AMD EPYC, Intel Xeon).", "rough r²SCAN bands, with their saddles and descents, in our DFT code, 37 runs (154 atoms): 285 to 4,807 s each on 4 vCPUs (AMD EPYC, Intel Xeon).", "r²SCAN saddle search and single point, in our DFT code, 4 runs (154 atoms): 228 to 717 s each on 8 vCPUs (AMD EPYC, Intel Xeon).", "single points in HSE06, DD-PBE0, HISS, with the search for lower states, in our DFT code, 4 runs (154 atoms): 38 to 51 s each on one H100.", "HSE06 saddle search and single point, in our DFT code, 3 runs (154 atoms): 28 to 29 s each on one H100.", "r²SCAN relaxation and single point, in our DFT code, 3 runs (154 atoms): 394 to 399 s each on 8 vCPUs (Intel Xeon).", "single points in HSE06, DD-PBE0, HISS, with the search for lower states, in our DFT code, 2 runs (154 atoms): 724 to 1,357 s each on 16 vCPUs (AMD EPYC, Intel Xeon).", "HSE06 relaxation and single point, in our DFT code, 3 runs (154 atoms): 22 to 32 s each on one H100.", "the whole cell's rough r²SCAN force constants, by finite differences, in our DFT code, 3 runs (154 atoms): 148 to 167 s each on one H100.", "the whole cell's rough r²SCAN force constants, by finite differences, in our DFT code (154 atoms): 5,605 s on 16 vCPUs (Intel Xeon)."]}